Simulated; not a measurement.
{"formula": "Bi6GaNb3O18", "space_group": "P1", "property": "orbital make-up of the electronic states", "method": {"name": "r²SCAN, with Löwdin's projections of the states", "program": "our DFT code", "known_error": "In our tests on 61 crystals, our DFT code and VASP agreed within 0.05 eV on a centre and 1 point on a share nine times in ten, but another choice of orbitals often changes a share by 10 to 60% of itself, and typically moves a centre by 0.1 eV, or by 0.3 for an early metal's d and 0.7 for a metal's p."}, "notes": ["Our DFT code projects the states on free atoms' orbitals, made orthogonal by Löwdin's method, and our own script averages over energy, so counts and shares are approximate.", "A shell's centre is the mean energy of the middle 80% of its filled states, over all its element's atoms, and its marks are the means around their 10% and 90% points. Its count includes its share of the bonds, so a formally empty shell has one too.", "What a shell has below the lowest energy that is counted, as in the 2s bands of N, O and F, is left out, so its count can be short.", "Energies are from the valence-band top, and states are counted down to −12 eV, or −17 for Bi 6s and Ga 4s. A shell may have gaps between its marks, so its centre is a mean and needn't be a level. Weight in a distant band can pull a mark far out, and the centre too.", "The shares of the highest filled and the lowest empty state are means over any states that are degenerate with them. Those within 0.3 eV can differ, since a flatter band nearby can outweigh that state.", "The rest of the states lies in shells that aren't named, such as most elements' outer s, or in no orbital, as between the atoms. Most metals' empty p shells aren't projected on, so their neighbours' counts and shares take in part of that weight.", "These states are calculated without spin–orbit coupling, which would split Bi 6p."], "structure": {"cell": {"a": 5.432, "b": 5.49, "c": 13.039, "alpha": 90.24, "beta": 101.51, "gamma": 90.21}, "sites": [["Bi", "1a", 0, 0, 0], ["Bi", "1a", 0.0409, 0.5144, 0.1953], ["Bi", "1a", 0.2663, 0.5078, 0.6199], ["Bi", "1a", 0.4441, 0.4639, 0.9945], ["Bi", "1a", 0.5848, 0.9917, 0.2002], ["Bi", "1a", 0.7445, 0.0106, 0.6211], ["Ga", "1a", 0.333, 0.0629, 0.7776], ["Nb", "1a", 0.1657, 0.0575, 0.4316], ["Nb", "1a", 0.6684, 0.5599, 0.4326], ["Nb", "1a", 0.8399, 0.5674, 0.7833], ["O", "1a", 0.0281, 0.3027, 0.7362], ["O", "1a", 0.0339, 0.0564, 0.2916], ["O", "1a", 0.095, 0.797, 0.7381], ["O", "1a", 0.2494, 0.2729, 0.1019], ["O", "1a", 0.2681, 0.7708, 0.1034], ["O", "1a", 0.327, 0.1059, 0.6095], ["O", "1a", 0.3458, 0.0925, 0.9219], ["O", "1a", 0.3718, 0.3733, 0.4339], ["O", "1a", 0.4658, 0.8763, 0.4358], ["O", "1a", 0.5276, 0.3877, 0.7738], ["O", "1a", 0.64, 0.8843, 0.773], ["O", "1a", 0.6606, 0.5849, 0.2916], ["O", "1a", 0.674, 0.6036, 0.6046], ["O", "1a", 0.7517, 0.273, 0.1021], ["O", "1a", 0.7765, 0.7728, 0.1051], ["O", "1a", 0.9075, 0.3034, 0.4722], ["O", "1a", 0.969, 0.8019, 0.4761], ["O", "1a", 0.9667, 0.5604, 0.9239]], "relaxed_in": "r²SCAN", "starting_structure": "a guess, made by putting other elements into another crystal's structure, and relaxing or resizing it with learned potentials"}, "values": {"filled_shells": {"Bi 6s": {"electrons_per_atom": 1.8, "centre_eV": -7.91, "lower_mark_eV": -9.7, "upper_mark_eV": -0.8}, "Bi 6p": {"electrons_per_atom": 1.3, "centre_eV": -3.38, "lower_mark_eV": -5.0, "upper_mark_eV": -1.1}, "Ga 4s": {"electrons_per_atom": 0.5, "centre_eV": -5.78, "lower_mark_eV": -6.6, "upper_mark_eV": -3.3}, "Ga 4p": {"electrons_per_atom": 0.7, "centre_eV": -3.82, "lower_mark_eV": -5.7, "upper_mark_eV": -1.6}, "Nb 4d": {"electrons_per_atom": 2.5, "centre_eV": -3.83, "lower_mark_eV": -5.3, "upper_mark_eV": -1.9}, "O 2p": {"electrons_per_atom": 4.9, "centre_eV": -2.44, "lower_mark_eV": -5.0, "upper_mark_eV": -0.7}}, "shares_within_0.3_eV_of_the_valence_band_top_percent": {"O 2p": 79, "Bi 6s": 13, "Bi 6p": 4, "Nb 4d": 1, "the rest": 2}, "shares_within_0.3_eV_of_the_conduction_band_bottom_percent": {"Nb 4d": 84, "O 2p": 12, "Bi 6p": 2, "the rest": 2}, "shares_of_the_highest_filled_state_percent": {"O 2p": 85, "Bi 6s": 9, "Bi 6p": 2, "Nb 4d": 1, "the rest": 3}, "shares_of_the_lowest_empty_state_percent": {"Nb 4d": 87, "O 2p": 10, "Bi 6p": 1, "the rest": 1}}, "ground_state": {"method": "r²SCAN", "program": "our DFT code", "energy_above_hull_meV_per_atom": 5, "magnetic_order": "none"}, "notes_on_the_results": {"notes": ["The remaining notes are on the crystal's structure and ground state.", "Without spin–orbit coupling, a wide gap in r²SCAN of an oxide of Bi is typically within about 10% of the measured edge of absorption."]}, "run_times": {"this_property": ["Our DFT code, r²SCAN single point with density of states (28 atoms, 75 k-points, 550-point k-mesh for the density of states): 3.8 min on 16 vCPUs (AMD EPYC)."]}}